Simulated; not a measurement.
{"property": "how strain changes a point defect's energies", "host": "polar Hf0.5Zr0.5O2 with its cations ordered", "formula": "HfZrO4", "defect": "La on a site of Hf paired with Y on a site of Hf", "symbol": "La_Hf–Y_Hf", "method": "Plane-wave PAW DFT, in a supercell of 144 sites with one k-point away from Γ, Gaussian smearing of 0.01 eV and no symmetry, at 0 K and without vibrations, dispersion or spin–orbit coupling. Each charge starts from its own lowest site, structure and spin, which a search of many sites, rebonded shapes and random moves had found in r²SCAN and HSE06, without strain and with an older build. HSE06 relaxed the atoms to 0.005 eV/Å without strain, and to 0.01 at each strain of the series. DD-r²SCAN and r²SCAN each moved the atoms again, without strain. Each method has its own lattice and elastic constants, and its cutoff's middle is 510 eV in HSE06, 570 eV in DD-r²SCAN and 570 eV in r²SCAN. DD-r²SCAN is a dielectric-dependent global hybrid on r²SCAN, whose 20.5% of exact exchange is the inverse of r²SCAN's optical permittivity. Each relaxed cell was searched for lower electronic states. A strained one starts from the unstrained structure and magnetic order, so another form may come lower under strain. Dipoles come from the stress less the perfect supercell's, averaged over the defect's own symmetry. Charged formation energies have Kumagai and Oba's correction, with r²SCAN's static permittivity and its slope in the strain. Their dipoles take the band edge's own slope, in place of the program's estimated offset.", "known_error": "Against measurements, and as a share of their mean size, HSE06 missed the volumes of 12 dopants in Si, Ge, GaAs and diamond by 20% on average, the pressure shifts of 16 levels in Si, Ge, GaAs and InP by 19%, and the traceless dipoles of 6 defects in Si and diamond by 26%, with every clear sign right. Most of those levels' shifts are largely the band's own. No other host was checked, and so no oxide or nitride.", "definitions": "Strain and stress are positive in tension. The conventional cell's a lies along x and its b in the plane of x and y, and tensors are listed as xx, yy, zz, yz, xz and xy. The elastic dipole is minus the formation energy's slope in the strain, with the atoms' chemical potentials fixed. The relaxation volume is that energy's slope in the pressure, where 1 Å³ is 6.24 meV/GPa. It's the crystal's change of volume at a fixed number of sites. An atom's listed neighbours are only its nearest, and may leave out bonds that are over about a tenth longer. A charged defect's values depend on where its electrons go, and have the Fermi level tied to the valence band's top unless they name the conduction band. Where a strain splits either edge, dipoles and slopes take its mean, while the series takes the highest valence state and the lowest conduction one. Under biaxial strain the crystal is a film on the named plane with a free face, and under uniaxial stress a bar along the named direction with free sides, both by linear elasticity. The values hold only for the printed form and its copies under the host's symmetry. Any form on an unlike site or along an unlike bond wasn't strained, though it can lie close in energy and have slopes of the other sign.", "notes": ["At the charge -2: In the search this pair lay above its separated parts at every Fermi level, so it isn't bound, and would last only while they can't move.", "By the search it can also take the charge +1 and +2, at which it wasn't strained."], "host_crystal": {"space_group": "Pc", "a_b_c_Å": {"HSE06": [5.256, 5.046, 5.072], "DD-r²SCAN": [5.242, 5.034, 5.059], "r²SCAN": [5.265, 5.051, 5.078]}, "β_in_HSE06_degrees": 90.2, "volume_per_atom_Å3": {"HSE06": 11.21, "DD-r²SCAN": 11.13, "r²SCAN": 11.25}, "bulk_modulus_GPa": {"HSE06": 215, "DD-r²SCAN": 227, "r²SCAN": 214}, "elastic_constants_in_HSE06_GPa": {"C11": 370, "C12": 141, "C13": 105, "C22": 415, "C23": 132, "C25": 3, "C33": 406, "C35": 3, "C44": 95, "C46": -2, "C55": 88, "C66": 130}, "band_gap_eV": {"HSE06": 5.63, "DD-r²SCAN": 6.36, "r²SCAN": 4.47}, "gap_under_pressure_meV_per_GPa": {"HSE06": 10.9, "DD-r²SCAN": 13.5, "r²SCAN": 13.0}, "dipole_to_add_per_unit_charge_for_the_conduction_band_in_HSE06_eV": [-0.3, 3.6, 4.3, 0.0, 0.6, 0.0]}, "states": [{"charge": 0, "net_spin_μB": 0, "structure_in_HSE06": {"point_group_within_0.1_Å": "1", "in_words": "One Y has 8 O at 2.10 to 2.58 Å, and lies 0.44 Å from a site of Hf, which in the perfect crystal has 7 neighbours at a mean 2.15 Å. One La has 7 O at 2.29 to 2.50 Å and 1 O at 2.89 Å, and lies 0.25 Å from a site of Hf, which in the perfect crystal has 7 neighbours at a mean 2.15 Å. The host's other largest moves are O by 0.74 Å and O by 0.37 Å.", "nearest_atoms_Å": ["La 1.42 -1.20 -0.10", "Y -1.42 1.19 0.10", "O -2.62 2.46 1.27", "O -1.93 -0.56 -0.95", "O -0.37 0.14 1.73", "O 0.58 1.02 -0.91", "O 0.06 -2.50 1.21", "O -2.73 2.38 -1.40", "O 3.37 -0.26 -0.96", "O 2.19 -0.30 1.94", "O 0.14 2.35 -1.29", "O -0.11 -2.48 -1.48", "O 2.69 -2.81 -1.43", "O 2.81 -2.75 1.20", "O 0.14 2.72 1.22", "O -3.02 -0.25 1.52"]}, "Bader_charges_and_volumes_in_HSE06": "Y +2.25 e and 11.2 Å³; La +2.20 e and 16.6 Å³; the perfect host's Hf +2.78 e and 9.7 Å³; the perfect host's O -1.38 e and 11.9 Å³; the perfect host's Zr +2.74 e and 9.8 Å³", "elastic_dipole_eV": {"HSE06": [25.1, 25.8, 30.3, 1.6, 1.3, 2.2], "DD-r²SCAN": [26.8, 27.2, 31.2, 1.8, 1.1, 2.3], "r²SCAN": [25.9, 26.1, 30.3, 1.7, 0.9, 2.2]}, "relaxation_volume_Å3": {"HSE06": 20.1, "DD-r²SCAN": 20.1, "r²SCAN": 20.5}, "slopes_of_the_formation_energy": {"meV_per_%_of_biaxial_strain": {"(0 0 1)": {"HSE06": -332, "DD-r²SCAN": -352, "r²SCAN": -338}}, "meV_per_%_of_strain_under_uniaxial_stress": {"[1 0 0]": {"HSE06": -127, "DD-r²SCAN": -132, "r²SCAN": -129}}}}, {"charge": -2, "net_spin_μB": 0, "structure_in_HSE06": {"point_group_within_0.1_Å": "1", "in_words": "One Y has 7 O at 2.13 to 2.39 Å, and lies on a site of Hf, which in the perfect crystal has 7 neighbours at a mean 2.15 Å. One La has 7 O at 2.23 to 2.45 Å, and lies on a site of Hf, which in the perfect crystal has 7 neighbours at a mean 2.15 Å. The host's other largest moves are O by 0.32 Å.", "nearest_atoms_Å": ["La 1.30 1.24 -0.01", "Y -1.30 -1.25 0.01", "O -2.17 -2.99 -0.87", "O -2.71 -0.11 1.28", "O 0.45 3.11 -0.88", "O -0.24 0.11 -1.43", "O 0.58 -2.25 -0.83", "O -0.64 -2.28 1.93", "O -0.07 0.09 1.42", "O -2.91 -0.11 -1.34", "O 3.26 2.28 -0.87", "O 2.00 2.22 2.07", "O 2.58 -0.30 -1.37", "O 2.72 -0.24 1.32"]}, "Bader_charges_and_volumes_in_HSE06": "Y +2.27 e and 11.4 Å³; La +2.18 e and 16.0 Å³", "elastic_dipole_eV": {"HSE06": [22.4, 35.9, 34.9, -1.3, 1.8, -0.5], "DD-r²SCAN": [24.6, 37.9, 36.7, -1.3, 1.8, -0.6], "r²SCAN": [23.3, 36.1, 35.4, -1.2, 1.6, -0.6]}, "relaxation_volume_Å3": {"HSE06": 22.6, "DD-r²SCAN": 23.1, "r²SCAN": 23.3}, "relaxation_volume_with_the_Fermi_level_at_the_conduction_band_Å3": {"HSE06": 19.1, "DD-r²SCAN": 18.8, "r²SCAN": 19.2}, "slopes_of_the_formation_energy": {"meV_per_%_of_biaxial_strain": {"(0 0 1)": {"HSE06": -379, "DD-r²SCAN": -404, "r²SCAN": -381}}, "meV_per_%_of_strain_under_uniaxial_stress": {"[1 0 0]": {"HSE06": -63, "DD-r²SCAN": -67, "r²SCAN": -64}}}}], "levels": [{"transition": "(0/-2)", "notes": ["These charges' lowest forms are different centres, on unlike sites, along unlike axes or with their parts exchanged. So this level and its shifts hold only if the defect can move from one to the other."], "above_the_valence_band_eV": {"HSE06": 1.18, "DD-r²SCAN": 1.47, "r²SCAN": 0.36}, "growth_of_its_distance_from_the_valence_band_meV_per_GPa": {"HSE06": 8, "DD-r²SCAN": 9, "r²SCAN": 9}, "growth_of_its_distance_from_the_conduction_band_meV_per_GPa": {"HSE06": 3, "DD-r²SCAN": 4, "r²SCAN": 4}}], "agreement_of_the_methods": "Each of the defect's volumes and slopes has 3 methods. Of the 9 that aren't close to zero, they agree on every sign, and their range is a median 6% of the largest size. They agree on the order of the charges' volumes.", "series_in_HSE06": {"hydrostatic_pressure": {"volume_change_%": [-1.5, 0.0, 1.5], "pressure_GPa": [3.38, 0.0, -3.06], "band_gap_eV": [5.668, 5.627, 5.598], "charge_0": {"change_in_formation_energy_meV": [410, 0, -400], "mean_distance_from_Y_to_its_5_nearest_O_Å": [2.184, 2.196, 2.209], "mean_distance_from_La_to_its_7_nearest_O_Å": [2.391, 2.402, 2.413]}, "charge_-2": {"change_in_formation_energy_meV": [471, 0, -450], "mean_distance_from_Y_to_its_7_nearest_O_Å": [2.251, 2.264, 2.278], "mean_distance_from_La_to_its_7_nearest_O_Å": [2.356, 2.367, 2.38]}, "(0/-2)_between_different_centres_above_the_valence_band_eV": [1.211, 1.18, 1.156]}, "biaxial_strain_on_(0 0 1)": {"strain_%": [-2.0, -1.0, 0.0, 1.0, 2.0], "stress_GPa": [-10.21, -4.89, 0.0, 4.36, 8.01], "volume_change_per_unit_strain": 1.42, "band_gap_eV": [5.648, 5.638, 5.627, 5.625, 5.643], "rise_of_the_valence_top_beyond_its_mean_slope_meV": [0, -1, 0, -4, -19], "charge_0": {"change_in_formation_energy_meV": [665, 334, 0, -326, -627], "mean_distance_from_Y_to_its_5_nearest_O_Å": [2.174, 2.185, 2.196, 2.208, 2.22], "mean_distance_from_La_to_its_7_nearest_O_Å": [2.38, 2.391, 2.402, 2.413, 2.425]}, "charge_-2": {"change_in_formation_energy_meV": [766, 387, 0, -373, -705], "mean_distance_from_Y_to_its_7_nearest_O_Å": [2.244, 2.254, 2.264, 2.275, 2.287], "mean_distance_from_La_to_its_7_nearest_O_Å": [2.349, 2.358, 2.367, 2.378, 2.389]}, "(0/-2)_between_different_centres_above_the_valence_band_eV": [1.231, 1.207, 1.18, 1.157, 1.141]}, "uniaxial_stress_along_[1 0 0]": {"strain_%": [-1.0, 0.0, 1.0], "stress_GPa": [-3.24, 0.0, 2.98], "volume_change_per_unit_strain": 0.55, "band_gap_eV": [5.607, 5.627, 5.648], "charge_0": {"change_in_formation_energy_meV": [127, 0, -125], "mean_distance_from_Y_to_its_5_nearest_O_Å": [2.192, 2.196, 2.201], "mean_distance_from_La_to_its_7_nearest_O_Å": [2.4, 2.402, 2.404]}, "charge_-2": {"change_in_formation_energy_meV": [65, 0, -64], "mean_distance_from_Y_to_its_7_nearest_O_Å": [2.26, 2.264, 2.268], "mean_distance_from_La_to_its_7_nearest_O_Å": [2.364, 2.367, 2.371]}, "(0/-2)_between_different_centres_above_the_valence_band_eV": [1.15, 1.18, 1.211]}}, "run_times": ["HSE06 relaxation and search for lower states of the perfect supercell, in the DFT code (144 atoms): 38 s on one H100.", "HSE06 relaxation and search for lower states, in the DFT code, 2 runs (144 atoms): 42 to 47 s each on one H100.", "HSE06 relaxations and searches for lower states under strain of the perfect supercell, in the DFT code, 2 runs (144 atoms): 71 to 140 s each on one H200.", "HSE06 relaxations and searches for lower states under strain of the perfect supercell, in the DFT code (144 atoms): 72 s on one H100.", "HSE06 relaxations and searches for lower states under strain, in the DFT code, 2 runs (144 atoms): 279 to 338 s each on one H100.", "DD-r²SCAN relaxation and search for lower states of the perfect supercell, in the DFT code (144 atoms): 51 s on one H100.", "DD-r²SCAN relaxation and search for lower states, in the DFT code, 2 runs (144 atoms): 50 to 55 s each on one H100.", "r²SCAN relaxation and search for lower states of the perfect supercell, in the DFT code (144 atoms): 185 s on 8 vCPUs (AMD EPYC).", "r²SCAN relaxation and search for lower states, in the DFT code, 2 runs (144 atoms): 347 to 404 s each on 8 vCPUs (AMD EPYC 9755)."]}